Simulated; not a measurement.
{"material": "amorphous Si₇₈Sc₂₂ oxynitride with 9% N", "family": "silicate, aluminate and oxynitride glasses", "design": {"Al": 0, "Mg": 0, "Sr": 0, "La": 0, "Y": 0, "Sc": 22, "Ta": 0, "Ti": 0, "nitrogen": 9}, "nominal_atomic_percent": {"Si": 27.77, "Sc": 7.83, "O": 58.6, "N": 5.8}, "method": "One small cell of this glass, which a learned potential quenched from the melt. r²SCAN in the DFT code relaxed the atoms without spin, in a cell whose volume the potential had set, and HSE06 was run on the result. A gap lies between a cell's highest filled and lowest empty levels at Γ, so tail and defect states count. The formation energy is from the elements' crystals and O₂ and N₂ molecules, with no correction. The quench is many orders of magnitude faster than any real melt's, and the glass has no hydrogen or pores, so a deposited film may be denser or lighter. This composition may crystallise, unmix or lose nitrogen when it is really melted.", "check_against_measurements": "None of these values has been checked against measurements.", "atoms_in_the_cell": {"N": 5, "O": 47, "Sc": 7, "Si": 22}, "shows_crystalline_order": false, "formation_energy_ev_per_atom": -2.859, "r2scan_gap_ev": 3.287, "hse06_gap_ev": 4.492, "relaxation": {"converged": true, "steps": 7, "energy_change_ev": -0.128, "largest_force_left_ev_per_angstrom": 0.047}, "structure_from_the_learned_potential": {"cubic_cell_side_angstrom": 10.391, "positions_angstrom": {"N": [[8.444, 1.4, 5.995], [3.039, 1.016, 1.091], [7.28, 9.265, 7.463], [3.922, 0.252, 3.557], [5.706, 0.85, 6.631]], "O": [[4.342, 0.611, 9.082], [6.711, 6.149, 9.984], [7.233, 5.671, 2.125], [2.582, 8.091, 3.172], [0.47, 0.762, 7.114], [2.458, 6.951, 6.726], [3.282, 5.302, 2.34], [4.477, 8.465, 7.671], [1.287, 10.257, 4.095], [0.28, 4.778, 2.198], [3.029, 2.882, 3.579], [7.494, 8.171, 0.994], [0.541, 4.71, 9.717], [9.489, 8.382, 6.213], [9.791, 9.287, 8.619], [8.451, 3.113, 3.569], [9.362, 0.821, 3.454], [9.993, 3.113, 7.734], [0.421, 2.61, 5.254], [3.166, 9.194, 5.561], [3.37, 8.919, 0.072], [5.53, 10.079, 0.919], [2.099, 4.984, 4.92], [1.959, 9.213, 7.939], [0.55, 9.984, 1.631], [0.029, 5.716, 7.144], [6.248, 6.595, 7.393], [7.134, 3.168, 0.31], [0.673, 2.146, 1.531], [8.546, 6.973, 8.323], [1.078, 0.622, 9.676], [3.365, 2.039, 7.006], [5.183, 7.549, 2.007], [5.412, 4.713, 3.737], [1.418, 6.65, 1.067], [5.735, 8.152, 5.396], [7.635, 1.582, 8.526], [4.812, 2.833, 2.111], [5.418, 2.867, 8.54], [6.65, 1.34, 3.848], [9.741, 8.534, 3.535], [9.229, 6.241, 0.536], [8.139, 6.71, 4.574], [7.555, 4.362, 8.327], [6.64, 9.091, 3.26], [0.469, 6.684, 4.888], [1.908, 4.371, 7.313]], "Sc": [[6.868, 3.635, 2.24], [2.374, 3.076, 5.748], [5.596, 10.21, 4.701], [1.585, 6.103, 3.224], [6.343, 6.825, 3.803], [0.051, 2.967, 3.146], [3.285, 7.459, 1.309]], "Si": [[2.744, 9.506, 4.022], [8.78, 8.446, 7.682], [6.952, 2.999, 9.094], [0.452, 4.447, 8.106], [8.148, 1.626, 4.292], [10.383, 9.96, 3.153], [7.277, 5.959, 8.469], [4.111, 4.115, 3.015], [9.45, 7.564, 4.835], [1.32, 0.848, 0.857], [6.198, 8.835, 1.746], [3.714, 1.584, 2.557], [0.271, 5.555, 0.713], [7.684, 6.553, 0.836], [1.391, 5.857, 6.181], [9.976, 1.979, 6.549], [4.69, 1.578, 7.796], [7.276, 0.673, 7.183], [4.082, 10.352, 0.129], [5.943, 8.167, 7.01], [2.998, 8.45, 6.999], [0.741, 10.162, 8.359]]}}, "structure_relaxed_by_dft": {"cubic_cell_side_angstrom": 10.391, "positions_angstrom": {"N": [[8.448, 1.404, 6.001], [3.02, 0.981, 1.118], [7.303, 9.267, 7.474], [3.929, 0.261, 3.578], [5.702, 0.831, 6.651]], "O": [[4.298, 0.594, 9.08], [6.709, 6.141, 9.99], [7.231, 5.683, 2.134], [2.595, 8.091, 3.15], [0.465, 0.75, 7.125], [2.447, 6.953, 6.716], [3.247, 5.285, 2.322], [4.475, 8.463, 7.667], [1.29, 10.24, 4.078], [0.274, 4.794, 2.179], [3.0, 2.871, 3.564], [7.491, 8.176, 0.994], [0.548, 4.737, 9.688], [9.518, 8.389, 6.237], [9.813, 9.264, 8.651], [8.456, 3.103, 3.549], [9.378, 0.826, 3.464], [10.031, 3.108, 7.738], [0.446, 2.6, 5.262], [3.165, 9.177, 5.547], [3.354, 8.898, 0.09], [5.517, 10.09, 0.928], [2.107, 4.995, 4.889], [1.974, 9.212, 7.941], [0.519, 9.981, 1.623], [0.028, 5.688, 7.106], [6.239, 6.614, 7.416], [7.115, 3.187, 0.321], [0.675, 2.153, 1.548], [8.55, 6.96, 8.333], [1.081, 0.634, 9.68], [3.353, 2.004, 6.989], [5.177, 7.555, 1.963], [5.394, 4.703, 3.724], [1.405, 6.663, 1.051], [5.746, 8.168, 5.411], [7.639, 1.598, 8.536], [4.811, 2.82, 2.125], [5.397, 2.852, 8.559], [6.672, 1.32, 3.856], [9.72, 8.545, 3.548], [9.215, 6.242, 0.522], [8.144, 6.734, 4.61], [7.528, 4.363, 8.329], [6.634, 9.054, 3.265], [0.482, 6.692, 4.878], [1.937, 4.397, 7.278]], "Sc": [[6.865, 3.66, 2.235], [2.411, 3.076, 5.752], [5.599, 10.225, 4.71], [1.574, 6.158, 3.194], [6.362, 6.893, 3.837], [0.07, 3.001, 3.138], [3.31, 7.417, 1.271]], "Si": [[2.744, 9.502, 4.016], [8.798, 8.433, 7.704], [6.933, 3.001, 9.1], [0.482, 4.447, 8.083], [8.161, 1.626, 4.294], [10.376, 9.959, 3.152], [7.268, 5.959, 8.477], [4.091, 4.107, 3.001], [9.47, 7.575, 4.85], [1.307, 0.839, 0.87], [6.189, 8.838, 1.733], [3.708, 1.579, 2.568], [0.267, 5.57, 0.69], [7.669, 6.564, 0.839], [1.4, 5.844, 6.166], [9.988, 1.976, 6.55], [4.677, 1.563, 7.8], [7.275, 0.673, 7.206], [4.072, 10.336, 0.135], [5.95, 8.183, 7.024], [3.004, 8.444, 6.987], [0.748, 10.153, 8.368]]}}, "run_times": ["a learned potential's quench at 7 K/ps in LAMMPS, 4 melts to a run, 4 runs (399 to 401 atoms): 4,049 to 4,135 s each on 4 vCPUs (AMD EPYC).", "a learned potential's quench of 6 small cells in LAMMPS (79 atoms): 189 s on 4 vCPUs (AMD EPYC).", "r²SCAN relaxation, 6 runs (79 to 81 atoms): 19 to 104 s each on 16 vCPUs (AMD EPYC, Intel Xeon).", "r²SCAN single point, 6 runs (79 to 81 atoms): 6 to 16 s each on 16 vCPUs (AMD EPYC, Intel Xeon).", "HSE06 single point, 6 runs (79 to 81 atoms): 16 to 50 s each on 16 vCPUs (AMD EPYC, Intel Xeon)."]}